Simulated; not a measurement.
{"material": "amorphous Si₅₁Y₃₉Ti₁₀ oxynitride with 37% N", "family": "silicate, aluminate and oxynitride glasses", "design": {"Al": 0, "Mg": 0, "Sr": 0, "La": 0, "Y": 39, "Sc": 0, "Ta": 0, "Ti": 10, "nitrogen": 37}, "nominal_atomic_percent": {"Si": 20.21, "Y": 15.46, "Ti": 3.96, "O": 38.03, "N": 22.34}, "method": "One small cell of this glass, which a learned potential quenched from the melt. r²SCAN in the DFT code relaxed the atoms without spin, in a cell whose volume the potential had set, and HSE06 was run on the result. A gap lies between a cell's highest filled and lowest empty levels at Γ, so tail and defect states count. The formation energy is from the elements' crystals and O₂ and N₂ molecules, with no correction. The quench is many orders of magnitude faster than any real melt's, and the glass has no hydrogen or pores, so a deposited film may be denser or lighter. This composition may crystallise, unmix or lose nitrogen when it is really melted.", "check_against_measurements": "None of these values has been checked against measurements.", "atoms_in_the_cell": {"N": 17, "O": 30, "Si": 15, "Ti": 3, "Y": 13}, "shows_crystalline_order": false, "formation_energy_ev_per_atom": -2.599, "r2scan_gap_ev": 2.641, "hse06_gap_ev": 3.699, "relaxation": {"converged": true, "steps": 8, "energy_change_ev": -0.175, "largest_force_left_ev_per_angstrom": 0.045}, "structure_from_the_learned_potential": {"cubic_cell_side_angstrom": 10.058, "positions_angstrom": {"N": [[4.812, 3.278, 8.462], [0.819, 7.721, 7.928], [2.546, 2.918, 7.054], [9.863, 1.841, 6.901], [7.643, 7.531, 1.098], [6.527, 7.186, 8.545], [0.114, 6.622, 2.598], [6.36, 7.684, 5.934], [1.466, 8.366, 0.608], [4.877, 9.575, 7.326], [5.039, 2.562, 5.847], [0.924, 6.371, 5.584], [2.261, 0.288, 7.299], [6.564, 4.817, 6.643], [8.907, 9.848, 9.297], [3.342, 4.759, 4.99], [3.391, 7.555, 6.056]], "O": [[4.205, 0.234, 2.079], [5.273, 3.793, 2.973], [8.578, 2.808, 0.015], [0.206, 4.797, 7.791], [8.585, 7.321, 4.476], [4.376, 2.472, 1.0], [8.383, 9.769, 6.21], [9.711, 0.858, 2.143], [6.155, 0.601, 0.122], [9.182, 4.706, 4.393], [3.038, 5.506, 7.558], [7.013, 9.358, 3.555], [4.87, 7.946, 0.452], [8.585, 6.421, 6.909], [7.095, 1.928, 2.328], [6.027, 6.926, 3.499], [2.842, 6.447, 2.14], [2.591, 4.251, 9.761], [7.304, 2.415, 7.607], [8.364, 4.792, 1.679], [0.454, 0.437, 4.722], [3.633, 0.464, 9.494], [1.151, 3.269, 1.987], [2.009, 8.604, 3.268], [3.012, 2.141, 4.181], [8.364, 2.122, 4.819], [9.705, 6.291, 0.023], [4.609, 9.411, 4.595], [5.746, 5.48, 0.549], [0.859, 2.05, 9.075]], "Si": [[1.543, 7.482, 2.098], [9.778, 6.212, 4.233], [1.368, 1.729, 7.528], [0.142, 6.331, 7.216], [8.814, 6.346, 1.436], [3.284, 4.041, 8.304], [9.2, 0.938, 5.584], [6.929, 6.44, 7.121], [5.926, 3.276, 7.19], [3.397, 3.098, 5.467], [7.082, 7.928, 4.326], [4.637, 0.917, 0.637], [4.772, 8.532, 5.959], [6.225, 6.982, 0.157], [2.726, 5.994, 5.977]], "Ti": [[3.947, 1.09, 7.667], [9.031, 1.579, 8.791], [10.03, 8.179, 9.561]], "Y": [[5.482, 1.401, 3.771], [7.865, 9.989, 1.525], [5.56, 5.074, 4.55], [3.142, 8.363, 8.901], [8.745, 3.817, 6.364], [4.34, 8.139, 2.643], [7.047, 9.325, 7.894], [3.209, 4.145, 1.998], [0.397, 4.12, 10.035], [1.66, 0.794, 2.806], [1.434, 8.799, 5.782], [9.058, 2.917, 2.793], [6.41, 3.468, 0.789]]}}, "structure_relaxed_by_dft": {"cubic_cell_side_angstrom": 10.058, "positions_angstrom": {"N": [[4.827, 3.268, 8.492], [0.781, 7.73, 7.947], [2.603, 2.886, 7.083], [9.868, 1.865, 6.884], [7.705, 7.547, 1.071], [6.621, 7.222, 8.545], [0.122, 6.611, 2.602], [6.343, 7.677, 5.916], [1.443, 8.357, 0.614], [4.843, 9.602, 7.29], [5.053, 2.564, 5.849], [0.928, 6.38, 5.599], [2.249, 0.288, 7.283], [6.547, 4.818, 6.665], [8.891, 9.866, 9.315], [3.329, 4.751, 4.987], [3.378, 7.548, 6.061]], "O": [[4.233, 0.223, 2.058], [5.277, 3.79, 2.992], [8.577, 2.761, 0.008], [0.218, 4.793, 7.805], [8.564, 7.308, 4.444], [4.379, 2.475, 1.023], [8.34, 9.811, 6.23], [9.701, 0.884, 2.171], [6.133, 0.631, 0.058], [9.188, 4.704, 4.393], [3.025, 5.497, 7.574], [7.025, 9.372, 3.548], [4.912, 7.964, 0.418], [8.591, 6.36, 6.878], [7.08, 1.925, 2.313], [6.014, 6.95, 3.473], [2.847, 6.449, 2.143], [2.586, 4.232, 9.77], [7.284, 2.389, 7.608], [8.391, 4.773, 1.651], [0.437, 0.429, 4.734], [3.576, 0.486, 9.522], [1.181, 3.224, 2.033], [2.002, 8.61, 3.261], [3.012, 2.133, 4.196], [8.344, 2.122, 4.814], [9.756, 6.265, 0.034], [4.611, 9.39, 4.576], [5.813, 5.496, 0.519], [0.858, 2.03, 9.076]], "Si": [[1.542, 7.476, 2.112], [9.778, 6.212, 4.244], [1.364, 1.744, 7.519], [0.142, 6.325, 7.222], [8.835, 6.328, 1.429], [3.301, 4.03, 8.326], [9.187, 0.952, 5.588], [6.936, 6.454, 7.108], [5.919, 3.27, 7.202], [3.419, 3.084, 5.472], [7.066, 7.94, 4.312], [4.632, 0.931, 0.626], [4.763, 8.528, 5.946], [6.273, 7.0, 0.147], [2.721, 5.978, 5.992]], "Ti": [[3.941, 1.102, 7.682], [9.023, 1.566, 8.768], [9.998, 8.143, 9.587]], "Y": [[5.51, 1.395, 3.789], [7.876, 10.012, 1.508], [5.556, 5.092, 4.555], [3.122, 8.398, 8.874], [8.729, 3.842, 6.391], [4.341, 8.144, 2.609], [7.012, 9.384, 7.933], [3.214, 4.13, 2.037], [0.4, 4.068, 10.056], [1.631, 0.831, 2.799], [1.431, 8.796, 5.768], [9.019, 2.909, 2.809], [6.394, 3.462, 0.738]]}}, "run_times": ["a learned potential's quench at 7 K/ps in LAMMPS, 4 melts to a run, 4 runs (399 to 401 atoms): 3,948 to 4,021 s each on 4 vCPUs (AMD EPYC).", "a learned potential's quench of 6 small cells in LAMMPS (81 atoms): 210 s on 4 vCPUs (AMD EPYC).", "r²SCAN relaxation, 6 runs (78 to 83 atoms): 50 to 83 s each on 16 vCPUs (Intel Xeon).", "r²SCAN single point, 6 runs (78 to 83 atoms): 6 to 14 s each on 16 vCPUs (Intel Xeon).", "HSE06 single point, 6 runs (78 to 83 atoms): 15 to 43 s each on 16 vCPUs (Intel Xeon)."]}